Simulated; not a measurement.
{"formula": "Zr2MnAu", "space_group": "P4/mmm", "property": "magnetic ordering temperature, exchange couplings and magnons", "method": {"name": "r²SCAN linear response, with a classical Monte Carlo", "program": "The DFT code and UppASD 6.0.2"}, "notes": ["The spins are turned slightly, with all the electrons free to relax, and the energy is mapped on E = −Σ J e·e over pairs of unit vectors, so a positive J favours parallel spins.", "The Curie–Weiss temperature is much rougher than an ordering temperature, and can have the wrong sign where couplings compete.", "A coupling's neighbours are the number of such pairs that an atom of its first site has, on average.", "The values leave out spin–orbit coupling.", "The remaining notes are on the crystal's structure and ground state.", "r²SCAN can give a metal moments that are too large, or that the real one lacks, and can choose the wrong order."], "caution": "The crystal's structure or ground state is in some doubt; see the notes after the results.", "values": {"curie_temperature_K": 1080, "mean_field_temperature_K": 1560, "curie_weiss_temperature_K": 1560, "model_keeps_the_order": true, "magnon_bandwidth_meV": 575, "spin_wave_stiffness_meV_Å2": 991, "exchange_stiffness_pJ_per_m": 9.8, "mean_spins_with_what_they_induce_μB": {"Mn": 1.91}, "chief_couplings": [{"pair": "Mn–Mn", "distance_Å": 3.15, "neighbours": 4, "J_meV": 63.1}, {"pair": "Mn–Mn", "distance_Å": 4.45, "neighbours": 4, "J_meV": 19.1}, {"pair": "Mn–Mn", "distance_Å": 6.29, "neighbours": 4, "J_meV": 12.6}, {"pair": "Mn–Mn", "distance_Å": 7.03, "neighbours": 8, "J_meV": 1.3}, {"pair": "Mn–Mn", "distance_Å": 8.43, "neighbours": 8, "J_meV": 1.2}]}, "structure": {"cell": {"a": 3.146, "c": 7.82}, "sites": [["Zr", "2g", 0, 0, 0.2434], ["Mn", "1c", 0.5, 0.5, 0], ["Au", "1d", 0.5, 0.5, 0.5]], "relaxed_in": "r²SCAN", "starting_structure": "a guess, made by putting other elements into a known structure and scaling its cell"}, "ground_state": {"method": "r²SCAN", "program": "dft", "energy_above_hull_meV_per_atom": 63, "magnetic_order": "ferrimagnetic"}, "notes_on_the_results": {"notes": ["In this calculation it is a metal. The moment on Zr (0.72 μB) counts as induced, and not as a spin. Induced moments are by Hirshfeld's partitioning.", "All of one atom's couplings add up to: Mn +402 meV. The model fades them out between 12 and 24 Å, and each sum is of the faded ones, though the chief couplings are given whole.", "In the model this order is stable against every small turn, so no spiral, canting or other order lies lower.", "The magnons are from linear spin-wave theory without anisotropy. Their stiffness is the geometric mean of three principal values that run from 300 to 1800 meV Å². The higher magnons would be broadened by the electrons' spin flips.", "The response is on a k-mesh of 1,152 points, with a smearing of 0.1 eV.", "A metal's distant couplings converge slowly. In our test on 142 metals of up to 16 atoms, by the force theorem, a k-mesh 1.5 times as fine, with the couplings faded out by 36 Å, changed the mean-field temperature by a median 1%. It changed those stiffnesses and magnon speeds that we would give as values by a median 3%, and one in ten by over 14%, and it reversed the order's stability against small turns in 9 of the metals.", "The remaining notes are on the crystal's structure and ground state.", "The crystal's relaxation moved far from the starting structure."]}, "run_times": {"this_property": ["r²SCAN single point (4 atoms, 196 k-points, spin-polarised, light settings): 6 s on 4 vCPUs (Intel Xeon).", "r²SCAN single point with exchange couplings (4 atoms, 1,152 k-points, spin-polarised): 3.2 min on 4 vCPUs (Intel Xeon).", "UppASD, classical Heisenberg Monte Carlo temperature scan with the model's ground state and spin waves (1 spin and 371 couplings per cell, supercells of some thousands of spins): 5.6 min on 2 vCPUs (AMD EPYC).", "Together these used 24 vCPU-minutes."]}}